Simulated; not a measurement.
{"reaction": "Pt(CH3)3Cp + HCOOH → Pt(HCOO)(CH3)3 + CpH", "what": "Protolysis in the gas: the HCOO of HCOOH takes the place of Cp on Pt, and that leaves with its H.", "abbreviations": {"CpH": "cyclopentadiene, C5H6", "Cp": "cyclopentadienyl, C5H5", "HCOO": "formate"}, "about": "One reaction of two uncharged molecules in the gas. The first is a precursor for atomic layer or chemical vapour deposition, a fragment of one or the product of its earlier exchanges, and the other a co-reactant, etchant, by-product or radical that it may meet. Such reactions run where doses overlap, and are only analogues of those on a surface. The reaction was listed by rule, so the same pair may react faster in another way, and its molecules may never have been made. Each is taken as a monomer, though some, such as BH3 and many of Al's, dimerise. Formulas show which atoms are joined, and no multiple bonds.", "method": {"program": "PySCF 2.15.1, in Gaussian basis sets with density fitting. Elements beyond Kr have scalar-relativistic core potentials, and lighter ones no relativity.", "search": "The learned potential OrbMol-v2 searched each molecule's shapes, conformers and spins. It sought the path from random guesses with the bonds half made, and by drawing the free molecules together, and followed each saddle down on both sides. Isomers of one complex are taken to interconvert freely.", "structures": "The lowest few forms of each molecule and the lowest path's saddles were relaxed in ωB97X-D3(BJ), in def2-TZVP with def2-SVP on C and H. So were that path's intermediates, and the reactants' complex and the deepest one where the potential binds them by over 34 kJ/mol, in one whole spin. That functional also gave the harmonic vibrations (by finite differences), the dipoles, the Mayer bond orders and the Hirshfeld charges, whose free atoms are spherical, spin-restricted Hartree–Fock ones.", "energies": "Single points on those structures in def2-TZVPD, with no counterpoise correction. ωB97M-V is the main method, and each molecule has the spin that is lowest in it. Open shells are unrestricted, and so is a singlet saddle, pair's complex or molecule with a partly filled d shell, where ωB97X-D3(BJ) finds that lower. Those states were tested for stability only in that functional, from which the others start. The d⁰ molecules of Cr, Ru and Os were tested too, unless a doubt says otherwise, but are taken as open shells only where all four functionals prefer that by 8 kJ/mol or more, since exact exchange favours it. Other singlet molecules are restricted and untested. r²SCAN has no exact exchange, and usually puts barriers too low. Spin–orbit coupling is left out, but for the levels of free O, OH and halogen atoms, which are from separate first-order PBE0 runs in our DFT code.", "thermal_terms": "Ideal gases at 1 bar, of rigid rotors with unscaled harmonic vibrations, each in one conformer. The entropy of modes under about 100 cm⁻¹ is damped by Grimme's formula. All the methods share these terms.", "rates": "Transition-state theory from the free reactants over each saddle, with Eckart's tunnelling. That is in series with their meeting, as hard spheres 5 Å across, and with the products' parting, by detailed balance with such a meeting (or for a single product, with its falling apart at kT/h). They're forward rates, in the limit of high pressure, with any complex in a steady state. An error of 10 kJ/mol changes one eightfold at 300 °C. The shared entropies' error can be tenfold too, and isn't in the spread."}, "known_errors": ["Against measurements on small molecules, ωB97M-V missed three of our five marks. Its reaction enthalpies are off by 7 kJ/mol on average (8%) in 27 cases with no transition metal, which passed, and by 20 (24%) in 14 with one, which missed. Its 16 rates of abstraction are off threefold on average, which passed. Its 12 other rates are off twentyfold, and their changes between like cases by 106%, which missed. The worst are its only two of transition metals: Ti(NMe2)4 with NH3 is ten million times too slow, for no known reason, and Fe(CO)4 with H2, which changes spin, 20,000 times too fast. Its 20 activation energies are off by 7 kJ/mol (42%), which missed. In that order CCSD(T), which lacks that Ti case, is off by 6%, 16%, elevenfold, eightfold and 21%. Four more cases have no calculated rate. Nearly all the rates are of silanes and germanes, and none is of Mo, W, Ru, Rh or Ir, nor of an exchange between centres, a silylation, an addition to an oxo or a transfer of O.", "In 47 random cases with a rate, most of them small, a separate search from other random starts gave one over ten times higher in 1 (2%), by 300,000 times, and over ten times lower in 2.", "DFT refines only the potential's lowest saddle for a stage, unless that fails. "], "molecules": {"Pt(CH3)3Cp": {"spin": "singlet", "reacting_bonds": ["Pt–C 2.32 Å, order 0.29; summed over that group's 5 donor atoms, 1.37"], "charges_e": ["Pt +0.49"], "dipole_D": 1.34, "symmetry_number": 1}, "HCOOH": {"spin": "singlet", "reacting_bonds": ["H–O 0.97 Å, order 0.95"], "dipole_D": 1.52, "symmetry_number": 1}, "Pt(HCOO)(CH3)3": {"spin": "singlet", "reacting_bonds": ["Pt–O 2.23 Å, order 0.31; summed over that group's 2 donor atoms, 0.62"], "charges_e": ["Pt +0.57"], "dipole_D": 1.46, "symmetry_number": 1}, "CpH": {"spin": "singlet", "reacting_bonds": ["H–C 1.11 Å, order 0.92"], "dipole_D": 0.49, "symmetry_number": 2}}, "reaction_enthalpy_at_298_K_kJ_mol": {"ωB97M-V": 48.7, "PW6B95-D3(BJ)": 50.1, "PBE0-D3(BJ)": 51.3, "r²SCAN-D4": 33.5, "range": "17.8 kJ/mol, 39% of their mean size", "signs": "agree"}, "of_which_zero_point_kJ_mol": -2.7, "reaction_entropy_at_298_K_J_mol_K": -0.4, "ωB97M-V_reaction_free_energy_at_1_bar_kJ_mol": {"100 °C": 48.5, "200 °C": 48.1, "300 °C": 47.6, "400 °C": 47.1}, "paths": [{"whole_spin": "singlet", "tries": 128, "path": "The lowest found. A lower one may exist.", "stages": [{"saddle_between": "the reactants' complex and the products' complex, by descents on the potential, whose saddle is like this one", "imaginary_mode_cm-1": "1526i", "enthalpy_over_the_free_reactants_at_298_K_kJ_mol": {"ωB97M-V": 72.9, "PW6B95-D3(BJ)": 74.2, "PBE0-D3(BJ)": 57.9, "r²SCAN-D4": 33.2, "range": "41.0 kJ/mol, 69% of their mean size", "signs": "agree"}, "of_which_zero_point_kJ_mol": -8.7, "entropy_at_298_K_J_mol_K": -189.2, "parting": ["Pt–C 2.40 Å, order 0.31; summed over that group's 5 donor atoms, 0.67", "H–O 1.25 Å, order 0.42"], "forming": ["Pt–O 2.19 Å, order 0.30; summed over that group's 2 donor atoms, 0.34", "H–C 1.41 Å, order 0.48"], "charge_on_the_first_reactants_atoms_e": 0.13, "structure_Å": "Pt 0.00 0.00 0.00; C 1.12 1.12 -1.26; H 1.49 2.04 -0.79; H 1.95 0.47 -1.57; H 0.47 1.36 -2.11; C 1.34 0.62 1.39; H 2.37 0.37 1.08; H 1.08 0.05 2.30; H 1.27 1.70 1.61; C -1.14 1.62 0.40; H -1.93 1.74 -0.35; H -1.61 1.48 1.39; H -0.55 2.55 0.43; C -1.12 -2.04 -2.27; H -0.66 -2.13 -3.25; C -1.31 -3.07 -1.36; H -0.99 -4.11 -1.51; C -1.83 -2.53 -0.13; H -2.45 -3.10 0.58; C -2.08 -1.12 -0.39; H -2.72 -0.48 0.22; C -1.61 -0.82 -1.68; H -1.74 0.12 -2.21; O 1.40 -1.65 -0.33; C 1.40 -2.64 0.43; H 2.34 -3.23 0.49; O 0.43 -3.05 1.14; H -0.64 -2.68 0.60"}], "lowest_complexes_found": [{"what": "the products' complex", "enthalpy_over_the_free_reactants_at_298_K_kJ_mol": {"ωB97M-V": -25.4, "PBE0-D3(BJ)": -18.3, "r²SCAN-D4": -39.3, "range": "21.0 kJ/mol, 76% of their mean size", "signs": "agree"}, "entropy_at_298_K_J_mol_K": -185.3, "parting": ["Pt–C 2.56 Å, order 0.21; summed over that group's 5 donor atoms, 0.44", "H–O 4.12 Å, order 0.00"], "forming": ["Pt–O 2.24 Å, order 0.31; summed over that group's 2 donor atoms, 0.59", "H–C 1.10 Å, order 0.92"], "charge_on_the_first_reactants_atoms_e": 0.32}]}], "rates": {"°C": [100, 200, 300, 400], "log10_rate_constant_cm3_per_molecule_and_s": {"ωB97M-V": [-25.8, -23.7, -22.2, -21.1], "PW6B95-D3(BJ)": [-26.0, -23.8, -22.3, -21.2], "PBE0-D3(BJ)": [-24.0, -22.2, -20.9, -20.0], "r²SCAN-D4": [-20.9, -19.7, -18.9, -18.3], "range": [5.1, 4.1, 3.4, 2.9]}, "ωB97M-V_log10_chance_per_collision": [-16.4, -14.3, -12.9, -11.8], "ωB97M-V_limited_at_300_°C_by": "a saddle", "ωB97M-V_tunnelling_factor_at_the_highest_saddle": [4.5, 2.5, 1.9, 1.6]}, "doubts": ["Some of these results are doubtful; see the notes after them."], "notes_on_the_results": {"doubts": ["A complex didn't converge in PW6B95-D3(BJ).", "On the potential the singlet saddle's descent towards the reactants stops in a strained form, about 56 kJ/mol over them. The way between the two wasn't sought, so the barrier may be higher."]}, "run_times": ["search over shapes, conformers and spins, with the learned potential OrbMol-v2, 4 runs (5 to 23 atoms): 20 to 211 s each on 4 vCPUs (AMD EPYC, Intel Xeon).", "ωB97X-D3(BJ) relaxations and vibrations, and single points in four functionals, in PySCF, 2 runs (17 to 23 atoms): 723 to 1,538 s each on 8 vCPUs (AMD EPYC).", "ωB97X-D3(BJ) relaxations and vibrations, and single points in four functionals, in PySCF, 2 runs (5 to 11 atoms): 63 to 154 s each on 4 vCPUs (AMD EPYC).", "search for a reaction's path, with the learned potential OrbMol-v2, 2 runs (28 atoms): 1,140 to 1,492 s each on 16 vCPUs (AMD EPYC).", "ωB97X-D3(BJ) saddle search and vibrations, and single points in four functionals, in PySCF (28 atoms): 1,613 s on 16 vCPUs (AMD EPYC).", "ωB97X-D3(BJ) relaxation of a complex, its vibrations, and single points in four functionals, in PySCF (28 atoms): 7,027 s on 16 vCPUs (AMD EPYC)."]}